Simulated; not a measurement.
{"formula": "Co8IrS8", "space_group": "Fm-3m", "property": "Bader charges", "method": {"name": "r²SCAN, with Bader's analysis of the density", "program": "our DFT code", "known_error": "In our tests on over 100 crystals, our DFT code's and VASP's mean charges of an element differed by 0.01 e in the median, and by about 0.3 e at most, in perchlorates, where our DFT code's match a calculation with all the electrons."}, "notes": ["A Bader charge is not an oxidation state: in a salt it's usually smaller, and in an alloy it also counts how the atoms share the space.", "Our own script averages the atoms' charges, and gives any maximum of the density on a bond between two like atoms of a non-metal or metalloid to those atoms.", "Electrons between the atoms, as in an electride, count as an atom's unless the density has a maximum there.", "The values leave out spin–orbit coupling."], "caution": "The crystal's structure or ground state is in some doubt; see the notes after the results.", "structure": {"cell": {"a": 9.816}, "sites": [["Co", "32f", 0.3741, 0.3741, 0.3741], ["Ir", "4a", 0, 0, 0], ["S", "8c", 0.25, 0.25, 0.25], ["S", "24e", 0.2429, 0, 0]], "relaxed_in": "r²SCAN", "starting_structure": "a guess, made by putting other elements into another crystal's structure, and relaxing or resizing it with learned potentials"}, "values": {"mean_charges_e": {"Co": 0.51, "Ir": 0.5, "S": -0.57}, "mean_basin_volumes_Å3": {"Co": 10.5, "Ir": 16.2, "S": 17.0}}, "ground_state": {"method": "r²SCAN", "program": "our DFT code", "energy_above_hull_meV_per_atom": 29, "magnetic_order": "antiferromagnetic", "kind_of_order_is_decided_in_this_method": false}, "notes_on_the_results": {"notes": ["The remaining notes are on the crystal's structure and ground state.", "The magnetic order is undecided, since the lowest states are too close to rank with confidence. DFT often gives a metal weak moments that the real one lacks, so this one's may not be real."]}, "run_times": {"this_property": ["Our DFT code, r²SCAN single point with Bader charges (17 atoms, 7×7×7 k-mesh, spin-polarised): 71 s on 16 vCPUs (AMD EPYC)."]}}